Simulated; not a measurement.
{"property": "how strain changes a point defect's energies", "host": "zinc-blende GaAs", "formula": "GaAs", "defect": "B on a site of As", "symbol": "B_As", "method": "Plane-wave PAW DFT, in a supercell of 256 sites with one k-point away from Γ, Gaussian smearing of 0.01 eV and no symmetry, at 0 K and without vibrations, dispersion or spin–orbit coupling. Each charge starts from its own lowest site, structure and spin, which a search of many sites, rebonded shapes and random moves had found in r²SCAN and HSE06, without strain. HSE06 relaxed the atoms to 0.005 eV/Å without strain, and to 0.01 at each strain of the series. DD-r²SCAN and r²SCAN each moved the atoms again, without strain. Each method has its own lattice and elastic constants, and its cutoff's middle is 390 eV in HSE06, 450 eV in DD-r²SCAN and 450 eV in r²SCAN. DD-r²SCAN is a dielectric-dependent global hybrid on r²SCAN, whose 8.6% of exact exchange is the inverse of r²SCAN's optical permittivity. G₀W₀ gives only the slope of the host's gap, on r²SCAN's orbitals and lattice and among 6×6×6 k-points, and warned that its gap or screening isn't converged. Each relaxed cell was searched for lower electronic states. A strained one starts from the unstrained structure and magnetic order, so another form may come lower under strain. Dipoles come from the stress less the perfect supercell's, averaged over the defect's own symmetry. Charged formation energies have Kumagai and Oba's correction, with r²SCAN's static permittivity and its slope in the strain. Their dipoles take the band edge's own slope, in place of the program's estimated offset.", "known_error": "Against measurements, and as a share of their mean size, HSE06 missed the volumes of 12 dopants in Si, Ge, GaAs and diamond by 20% on average, the pressure shifts of 16 levels in Si, Ge, GaAs and InP by 19%, and the traceless dipoles of 6 defects in Si and diamond by 26%, with every clear sign right. Most of those levels' shifts are largely the band's own. No other host was checked, and so no oxide or nitride.", "definitions": "Strain and stress are positive in tension. The conventional cell's a lies along x and its b in the plane of x and y, and tensors are listed as xx, yy, zz, yz, xz and xy. The elastic dipole is minus the formation energy's slope in the strain, with the atoms' chemical potentials fixed. The relaxation volume is that energy's slope in the pressure, where 1 Å³ is 6.24 meV/GPa. It's the crystal's change of volume at a fixed number of sites. An atom's listed neighbours are only its nearest, and may leave out bonds that are over about a tenth longer. A charged defect's values depend on where its electrons go, and have the Fermi level tied to the valence band's top unless they name the conduction band. Where a strain splits either edge, dipoles and slopes take its mean, while the series takes the highest valence state and the lowest conduction one. Under biaxial strain the crystal is a film on the named plane with a free face, and under uniaxial stress a bar along the named direction with free sides, both by linear elasticity. Slopes are for the printed orientation under each equivalent plane or direction. The series takes at each sign the one that lowers the energy most, as if the defect could turn. Each charge is oriented and turned by itself, so the difference of two charges' printed slopes needn't be a level's.", "notes": ["In HSE06 a first series tipped the charge 0 into a form that is 0.05 eV lower even without strain, and all its values are for that form.", "At a biaxial strain of -1% in HSE06, the charge 0 may have changed its form, as its energy is 20 meV lower than the stresses account for.", "At a biaxial strain of +1% in HSE06, the charge 0 may have changed its form, as its energy is 26 meV lower than the stresses account for.", "At a uniaxial strain of -1% in HSE06, the charge 0 may have changed its form, as its energy is 17 meV lower than the stresses account for."], "host_crystal": {"space_group": "F-43m", "a_b_c_Å": {"HSE06": [5.684, 5.684, 5.684], "DD-r²SCAN": [5.658, 5.658, 5.658], "r²SCAN": [5.668, 5.668, 5.668]}, "volume_per_atom_Å3": {"HSE06": 22.95, "DD-r²SCAN": 22.64, "r²SCAN": 22.76}, "bulk_modulus_GPa": {"HSE06": 72, "DD-r²SCAN": 75, "r²SCAN": 72}, "elastic_constants_in_HSE06_GPa": {"C11": 117, "C12": 50, "C44": 60}, "band_gap_eV": {"HSE06": 1.28, "DD-r²SCAN": 1.4, "r²SCAN": 0.96}, "gap_under_pressure_meV_per_GPa": {"HSE06": 117.0, "DD-r²SCAN": 113.9, "r²SCAN": 110.7, "G₀W₀": 123.9}, "dipole_to_add_per_unit_charge_for_the_conduction_band_in_HSE06_eV": [8.4, 8.4, 8.4, 0.0, 0.0, 0.0]}, "states": [{"charge": 0, "net_spin_μB": 0, "structure_in_HSE06": {"point_group_within_0.04_Å": "3m", "in_words": "One B has 4 Ga at 2.09 to 2.21 Å, and lies on a site of As, which in the perfect crystal has 4 neighbours at a mean 2.46 Å. The host's other largest moves are Ga by 0.35 Å, Ga by 0.35 Å, Ga by 0.35 Å and Ga by 0.33 Å.", "nearest_atoms_Å": ["B 0.00 0.00 0.00", "Ga 1.15 -1.31 -1.16", "Ga -1.31 1.15 -1.16", "Ga 1.15 1.15 1.31", "Ga -1.27 -1.28 1.28"]}, "Bader_charges_and_volumes_in_HSE06": "B -0.74 e and 16.2 Å³; the perfect host's As -0.82 e and 29.4 Å³; the perfect host's Ga +0.82 e and 16.5 Å³", "elastic_dipole_eV": {"HSE06": [-8.2, -8.2, -8.2, 3.9, 3.9, -3.9], "DD-r²SCAN": [-8.5, -8.5, -8.5, 4.1, 4.1, -4.1], "r²SCAN": [-8.4, -8.4, -8.4, 4.0, 4.0, -4.0]}, "relaxation_volume_Å3": {"HSE06": -18.3, "DD-r²SCAN": -18.1, "r²SCAN": -18.5}, "slopes_of_the_formation_energy": {"meV_per_%_of_biaxial_strain": {"(0 0 1), (0 1 0), (1 0 0)": {"HSE06": 95, "DD-r²SCAN": 97, "r²SCAN": 96}}, "meV_per_%_of_strain_under_uniaxial_stress": {"[1 1 0], [1 0 -1], [0 1 -1]": {"HSE06": 87, "DD-r²SCAN": 89, "r²SCAN": 88}, "[1 -1 0], [0 1 1], [1 0 1]": {"HSE06": 6, "DD-r²SCAN": 6, "r²SCAN": 6}}}}, {"charge": -2, "net_spin_μB": 0, "structure_in_HSE06": {"point_group_within_0.04_Å": "-43m", "in_words": "One B has 4 Ga at 2.08 Å, and lies on a site of As, which in the perfect crystal has 4 neighbours at a mean 2.46 Å. The host's other largest moves are Ga by 0.38 Å, Ga by 0.37 Å, Ga by 0.37 Å and Ga by 0.37 Å.", "nearest_atoms_Å": ["B 0.00 0.00 0.00", "Ga 1.20 -1.20 -1.20", "Ga -1.20 1.20 -1.20", "Ga -1.20 -1.20 1.20", "Ga 1.20 1.20 1.20"]}, "Bader_charges_and_volumes_in_HSE06": "B -0.75 e and 15.6 Å³", "elastic_dipole_eV": {"HSE06": [-8.0, -8.0, -8.0, 0.0, 0.0, 0.0], "DD-r²SCAN": [-8.1, -8.1, -8.1, 0.0, 0.0, 0.0], "r²SCAN": [-8.1, -8.1, -8.1, 0.0, 0.0, 0.0]}, "relaxation_volume_Å3": {"HSE06": -17.8, "DD-r²SCAN": -17.3, "r²SCAN": -18.0}, "relaxation_volume_with_the_Fermi_level_at_the_conduction_band_Å3": {"HSE06": -55.3, "DD-r²SCAN": -53.8, "r²SCAN": -53.4}, "slopes_of_the_formation_energy": {"meV_per_%_of_biaxial_strain": {"(0 0 1), (0 1 0), (1 0 0)": {"HSE06": 92, "DD-r²SCAN": 93, "r²SCAN": 93}}, "meV_per_%_of_strain_under_uniaxial_stress": {"[1 1 0], [1 -1 0], [1 0 -1], [0 1 1], [0 1 -1], [1 0 1]": {"HSE06": 45, "DD-r²SCAN": 46, "r²SCAN": 46}}}}], "levels": [{"transition": "(0/-2)", "above_the_valence_band_eV": {"HSE06": 0.1, "DD-r²SCAN": 0.15, "r²SCAN": 0.05}, "growth_of_its_distance_from_the_valence_band_meV_per_GPa": {"HSE06": 2, "DD-r²SCAN": 2, "r²SCAN": 2}, "growth_of_its_distance_from_the_conduction_band_meV_per_GPa": {"HSE06": 115, "DD-r²SCAN": 111, "r²SCAN": 109}}], "agreement_of_the_methods": "Each of the defect's volumes and slopes has 3 methods. Of the 8 that aren't close to zero, they agree on every sign, and their range is a median 3% of the largest size. They agree on the order of the charges' volumes.", "series_in_HSE06": {"hydrostatic_pressure": {"volume_change_%": [-1.5, 0.0, 1.5], "pressure_GPa": [1.12, 0.0, -1.04], "band_gap_eV": [1.413, 1.285, 1.158], "charge_0": {"change_in_formation_energy_meV": [-128, 0, 120], "mean_distance_from_B_to_its_4_nearest_Ga_Å": [2.109, 2.121, 2.132]}, "charge_-2": {"change_in_formation_energy_meV": [-123, 0, 114], "mean_distance_from_B_to_its_4_nearest_Ga_Å": [2.075, 2.085, 2.096]}, "(0/-2)_above_the_valence_band_eV": [0.104, 0.101, 0.098]}, "biaxial_strain_on_(0 0 1)_unless_another_is_named": {"strain_%": [-2.0, -1.0, 0.0, 1.0, 2.0], "stress_GPa": [-2.67, -1.29, 0.0, 1.2, 2.32], "volume_change_per_unit_strain": 1.15, "band_gap_eV": [1.392, 1.342, 1.285, 1.114, 0.947], "rise_of_the_valence_top_beyond_its_mean_slope_meV": [82, 39, 0, 72, 141], "what_spin–orbit_coupling_would_add_to_that_rise_meV": [1, 1, 0, -29, -48], "charge_0": {"change_in_formation_energy_meV": [-342, -155, 0, 23, 27], "mean_distance_from_B_to_its_4_nearest_Ga_Å": [2.1, 2.109, 2.121, 2.125, 2.134]}, "charge_-2": {"change_in_formation_energy_meV": [-356, -171, 0, -54, -106], "mean_distance_from_B_to_its_4_nearest_Ga_Å": [2.069, 2.077, 2.085, 2.093, 2.101]}, "(0/-2)_above_the_valence_band_eV": [0.094, 0.093, 0.101, 0.062, 0.035]}, "uniaxial_stress_along_[1 1 0]_unless_another_is_named": {"strain_%": [-1.0, 0.0, 1.0], "stress_GPa": [-1.25, 0.0, 1.19], "volume_change_per_unit_strain": 0.56, "band_gap_eV": [1.27, 1.285, 1.2], "rise_of_the_valence_top_beyond_its_mean_slope_meV": [59, 0, 34], "what_spin–orbit_coupling_would_add_to_that_rise_meV": [-24, 0, -7], "charge_0": {"direction": ["[1 1 0]", null, "[1 -1 0]"], "change_in_formation_energy_meV": [-142, 0, 7], "mean_distance_from_B_to_its_4_nearest_Ga_Å": [2.113, 2.121, 2.124]}, "charge_-2": {"change_in_formation_energy_meV": [-164, 0, -25], "mean_distance_from_B_to_its_4_nearest_Ga_Å": [2.081, 2.085, 2.089]}, "(0/-2)_above_the_valence_band_eV": [0.09, 0.101, 0.085]}}, "run_times": ["HSE06 relaxation and search for lower states of the perfect supercell, in the DFT code (256 atoms): 90 s on one H200.", "HSE06 relaxation and search for lower states, in the DFT code, 4 runs (256 atoms): 90 to 153 s each on one H200.", "HSE06 relaxations and searches for lower states under strain of the perfect supercell, in the DFT code, 4 runs (256 atoms): 169 to 311 s each on one H200.", "HSE06 relaxations and searches for lower states under strain, in the DFT code, 3 runs (256 atoms): 694 to 877 s each on one H200.", "DD-r²SCAN relaxation and search for lower states of the perfect supercell, in the DFT code (256 atoms): 122 s on one H200.", "DD-r²SCAN relaxation and search for lower states, in the DFT code, 2 runs (256 atoms): 123 to 224 s each on one H200.", "r²SCAN relaxation and search for lower states of the perfect supercell, in the DFT code (256 atoms): 281 s on 32 vCPUs (AMD EPYC).", "r²SCAN relaxation and search for lower states, in the DFT code, 2 runs (256 atoms): 560 to 2,872 s each on 32 vCPUs (AMD EPYC)."]}